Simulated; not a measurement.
{"formula": "FrBCl4", "space_group": "Pmn2_1", "property": "Bader charges", "method": {"name": "r²SCAN+rVV10, with Bader's analysis of the density", "program": "our DFT code", "known_error": "In our tests on over 100 crystals, our DFT code's and VASP's mean charges of an element differed by 0.01 e in the median, and by about 0.3 e at most, in perchlorates, where our DFT code's match a calculation with all the electrons."}, "notes": ["A Bader charge is not an oxidation state: in a salt it's usually smaller, and in an alloy it also counts how the atoms share the space.", "Our own script averages the atoms' charges, and gives any maximum of the density on a bond between two like atoms of a non-metal or metalloid to those atoms.", "The values leave out spin–orbit coupling.", "The remaining notes are on the crystal's structure and ground state.", "Nearly all the compounds of Fr from which the hull is built are copies of like elements' compounds, so a missing competing phase is likelier than usual.", "The gap of a halide in r²SCAN+rVV10 is typically 25 to 35% too narrow, by our tests."], "structure": {"cell": {"a": 9.115, "b": 5.792, "c": 7.032}, "sites": [["Fr", "2a", 0, 0.1188, 0], ["B", "2a", 0, 0.7419, 0.4541], ["Cl", "2a", 0, 0.0612, 0.4871], ["Cl", "2a", 0, 0.6101, 0.6948], ["Cl", "4b", 0.1644, 0.6502, 0.3165]], "relaxed_in": "r²SCAN+rVV10", "starting_structure": "a guess, made by putting other elements into another crystal's structure, with its cell estimated from like compounds, by learned potentials and a fit to DFT's volumes"}, "values": {"mean_charges_e": {"Fr": 0.91, "B": 2.04, "Cl": -0.74}, "mean_basin_volumes_Å3": {"Fr": 43.7, "B": 2.5, "Cl": 32.7}}, "ground_state": {"method": "r²SCAN+rVV10", "program": "our DFT code", "energy_above_hull_meV_per_atom": 0, "magnetic_order": "none"}, "notes_on_the_results": {"notes": ["The basins leave out 5% of the cell, where the density is under 0.001 electrons per bohr³."]}, "run_times": {"this_property": ["Our DFT code, r²SCAN+rVV10 single point with Bader charges (12 atoms, 96 k-points): 96 s on 4 vCPUs (Intel Xeon)."]}}